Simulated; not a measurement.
{"formula": "In2GeS4", "space_group": "Pnma", "property": "orbital make-up of the electronic states", "method": {"name": "r²SCAN, with Löwdin's projections of the states", "program": "our DFT code", "known_error": "In our tests on 61 crystals, our DFT code and VASP agreed within 0.05 eV on a centre and 1 point on a share nine times in ten, but another choice of orbitals often changes a share by 10 to 60% of itself, and typically moves a centre by 0.1 eV, or by 0.3 for an early metal's d and 0.7 for a metal's p."}, "notes": ["Our DFT code projects the states on free atoms' orbitals, made orthogonal by Löwdin's method, and our own script averages over energy, so counts and shares are approximate.", "A shell's centre is the mean energy of the middle 80% of its filled states, over all its element's atoms, and its marks are the means around their 10% and 90% points. Its count includes its share of the bonds, so a formally empty shell has one too.", "Energies are from the valence-band top, and states are counted down to −17 eV. A shell may have gaps between its marks, so its centre is a mean and needn't be a level. Weight in a distant band can pull a mark far out, and the centre too.", "The shares of the highest filled and the lowest empty state are means over any states that are degenerate with them. Those within 0.3 eV can differ, since a flatter band nearby can outweigh that state.", "The rest of the states lies in shells that aren't named, such as most elements' outer s, or in no orbital, as between the atoms.", "These states are calculated without spin–orbit coupling, which would split In 5p."], "structure": {"cell": {"a": 12.707, "b": 3.891, "c": 12.839}, "sites": [["In", "4c", 0.0711, 0.25, 0.0955], ["In", "4c", 0.1247, 0.25, 0.6371], ["Ge", "4c", 0.3189, 0.25, 0.8662], ["S", "4c", 0.0889, 0.25, 0.4478], ["S", "4c", 0.265, 0.25, 0.1877], ["S", "4c", 0.3803, 0.25, 0.4741], ["S", "4c", 0.4673, 0.25, 0.7421]], "relaxed_in": "r²SCAN", "starting_structure": "a guess, made by putting other elements into another crystal's structure, and relaxing or resizing it with learned potentials"}, "values": {"filled_shells": {"In 5s": {"electrons_per_atom": 0.9, "centre_eV": -6.67, "lower_mark_eV": -13.4, "upper_mark_eV": -3.9}, "In 5p": {"electrons_per_atom": 1.5, "centre_eV": null, "lower_mark_eV": null, "upper_mark_eV": -2.2}, "Ge 4s": {"electrons_per_atom": 1.8, "centre_eV": -6.47, "lower_mark_eV": -10.8, "upper_mark_eV": -1.0}, "Ge 4p": {"electrons_per_atom": 1.8, "centre_eV": null, "lower_mark_eV": null, "upper_mark_eV": -1.2}, "S 3p": {"electrons_per_atom": 4.6, "centre_eV": -3.04, "lower_mark_eV": -6.1, "upper_mark_eV": -1.2}}, "shares_within_0.3_eV_of_the_valence_band_top_percent": {"S 3p": 65, "Ge 4s": 16, "Ge 4p": 12, "In 5p": 2, "In 5s": 1, "the rest": 3}, "shares_within_0.3_eV_of_the_conduction_band_bottom_percent": {"In 5s": 37, "S 3p": 24, "Ge 4p": 11, "In 5p": 7, "Ge 4s": 3, "the rest": 18}, "shares_of_the_highest_filled_state_percent": {"S 3p": 70, "Ge 4s": 17, "Ge 4p": 9, "In 5p": 1, "the rest": 2}, "shares_of_the_lowest_empty_state_percent": {"In 5s": 38, "S 3p": 19, "Ge 4p": 12, "In 5p": 8, "Ge 4s": 4, "the rest": 19}}, "ground_state": {"method": "r²SCAN", "program": "our DFT code", "energy_above_hull_meV_per_atom": 43, "magnetic_order": "none"}, "notes_on_the_results": {"notes": ["Part of In 5p lies far down, among the s bands, which pull its lower mark down to −13.6 eV, and can pull its centre too, which comes out at −6.51 eV, so neither is given as a value.", "Part of Ge 4p lies far down, among the s bands, which pull its lower mark down to −12.5 eV, and can pull its centre too, which comes out at −4.17 eV, so neither is given as a value.", "The remaining notes are on the crystal's structure and ground state.", "At its size, the gap in r²SCAN is typically 20 to 40% too narrow, by our tests, and can be under half the real one."]}, "run_times": {"this_property": ["Our DFT code, r²SCAN single point with density of states (28 atoms, 72 k-points, 350-point k-mesh for the density of states): 56 s on 16 vCPUs (AMD EPYC)."]}}